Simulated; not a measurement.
{"formula": "Rb4VTe4", "space_group": "P4_2/nmc", "property": "magnetic ordering temperature, exchange couplings and magnons", "method": {"name": "r²SCAN+rVV10 fit to collinear orders' energies, with a classical Monte Carlo", "program": "The DFT code and UppASD 6.0.2", "known_error": "On insulators in our tests, it came within a quarter of the measured ordering temperature for 8 of 17, and was mostly too high."}, "notes": ["These values belong to the calculated collinear order, which may well not be the real one, and another order would have others.", "The couplings are from the energies of collinear orders, with the relaxed crystal held. 7 runs were made, in cells of up to 36 atoms. The k-meshes have 12 to 24 points.", "The Curie–Weiss temperature is much rougher than an ordering temperature, and can have the wrong sign where couplings compete.", "With the same couplings, quantum spins S would have mean-field and Curie–Weiss temperatures (S + 1)/S times as large as these classical ones.", "The values leave out spin–orbit coupling.", "The remaining notes are on the crystal's structure and ground state.", "Without a U, the gap in r²SCAN+rVV10 of a compound with moments on an open d shell can be several times too narrow.", "r²SCAN+rVV10 can choose the wrong magnetic order, or give one to a crystal that really has none."], "caution": "Some of these results are doubtful; see the notes after them.", "values": {"curie_temperature_K": null}, "structure": {"origin_choice": 2, "cell": {"a": 10.138, "c": 7.54}, "sites": [["Rb", "8g", 0.25, 0.0252, 0.5842], ["V", "2a", 0.75, 0.25, 0.75], ["Te", "8g", 0.25, 0.5362, 0.0669]], "relaxed_in": "r²SCAN+rVV10", "starting_structure": "a guess, made by putting other elements into another crystal's structure, and relaxing or resizing it with learned potentials"}, "ground_state": {"method": "r²SCAN+rVV10", "program": "dft", "energy_above_hull_meV_per_atom": 2, "magnetic_order": "ferromagnetic", "kind_of_order_is_decided_in_this_method": false}, "notes_on_the_results": {"notes": ["The fit is too poor for any of the figures below to be given as a value. Such a misfit comes from couplings of more than two spins, from orbitals that are filled differently in different orders, or from longer couplings than could be fitted.", "They are fitted to E = −Σ J e·e over pairs of unit vectors, so a positive J favours parallel spins. There are 2 couplings, out to 8.1 Å, which take in those of longer bonds. Of the couplings, 1 is too small to tell from none, and taken as none. The fit misses the energies by 0.12 meV per spin, where those energies span 0.43 meV per spin. The spins are V 1.0 μB, by the orders' net moments.", "The chief couplings in meV, each with the first atom's number of such neighbours: V–V +0.16 (2 at 7.54 Å).", "All of one atom's couplings add up to: V +0.32 meV.", "In the model this order is stable against every small turn, so no spiral, canting or other order lies lower.", "In a classical Monte Carlo (UppASD) it orders at 0.03 K, against 1.3 K in mean field. Its couplings of over a twentieth of the strongest join the spins only into chains. The Monte Carlo's figure then rests on what little holds the order together, and on the shape of the sample that was simulated, so it isn't given as a value. Whether and where the real crystal orders would also depend on quantum fluctuations and on the anisotropy, which is left out. The Curie–Weiss temperature is +1.3 K for these classical spins.", "Magnons, by UppASD's linear spin-wave theory without anisotropy: their band is 1.3 meV wide, and some spins twist almost freely, at least in one direction, so no stiffness is given for the long waves.", "The remaining notes are on the crystal's structure and ground state.", "The magnetic order is undecided, since the lowest states are too close to rank with confidence. The spins lie 7.5 Å or more apart and hardly couple, so they would be paramagnetic at all but the lowest temperatures.", "The gap depends on the order: in r²SCAN+rVV10 and on the same k-points, another state, with opposed spins and no net moment, has a gap that is 0.06 eV wider."]}, "run_times": {"this_property": ["r²SCAN+rVV10 single point, 2 runs (18 atoms, 24 k-points, spin-polarised): 47 to 51 s each on 4 vCPUs (Intel Xeon).", "r²SCAN+rVV10 single point, 5 runs (36 atoms, spin-polarised): from 39 s (18 k-points) to 89 s (12 k-points) on 16 vCPUs (Intel Xeon), summing to 4.7 min.", "UppASD, classical Heisenberg Monte Carlo temperature scan with the model's ground state and spin waves (2 spins and 2 couplings per cell, supercells of some thousands of spins): 29 s on 16 vCPUs (AMD EPYC).", "Together these used 89 vCPU-minutes."]}}